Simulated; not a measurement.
{"material": "P6₃cm YInO₃(11-20) on Cmc2₁ HfGeTe₄(010)", "family": "junctions of semiconductors and insulators", "design": {"substrate": "HfGeTe4", "film": "YInO3", "fit": 1}, "method": "One abrupt interface between two stoichiometric slabs in vacuum, at 0 K, with the film strained to the substrate. Indices are on the axes of each space group's standard setting. Each crystal was relaxed beforehand in r²SCAN+rVV10 in VASP. The learned potential PET-MAD ranked its faces and endings, and with D3 chose the arrangement, and but for magnetic metals and some other magnets set the film's thinning and inner displacements and each slab's far face, which DFT holds as they are. r²SCAN+rVV10 in our DFT code (PAW, 480 eV, dipole correction) relaxed up to 6 Å on each side of the interface, and the same atoms of each slab alone, for up to three pairs of endings. The values are those of the pair with the highest work of separation less the cost of its two cuts, which is the potential's less what the bare slabs gain in DFT. Band edges are those of the unstrained bulk crystals in HSE06, plus any spin–orbit shift from r²SCAN in VASP, lined up by the atoms' potentials in each slab's middle, and followed to the interface along any field there.", "check_against_measurements": {"summary": "The valence offsets were compared with published measurements on 103 pairs, whatever face was measured, and the conduction offsets on 40, many of them derived from measured gaps. They were 0.91 and 0.93 eV off (root mean square). Half of the valence offsets were within 0.38 eV, but 19 missed by over 1 eV, and the worst by 3.9 eV. Sorted afterwards, those with a face that is said to be made neutral by a partly filled plane, or with a warning of a field, did no better than predicting no change, and those with a gap of over 6 eV were about 1.2 eV off. The work and the dipole are unchecked. About a fifth of the library was added after this comparison: most of its magnets, ordered alloys and semimetals, every crystal of over 24 atoms, and those with Pr, Nd or a noble gas.", "properties": {"valence offset": {"bar": "missed, with a mean error in a change of 0.92 eV, against a bar of 0.35 and 1.76 for predicting no change", "least_change_taken_as_resolved": "0.95 eV"}, "conduction offset": {"bar": "missed, with a mean error in a change of 0.70 eV, against a bar of 0.35 and 1.42 for predicting no change", "least_change_taken_as_resolved": "0.95 eV"}}}, "known_limit": "Our DFT code often warns that a k-mesh, which is shifted off Γ, lacks the crystal's symmetry. For 107 bulk crystals with that warning, the HSE06 gaps were within 0.1 eV of VASP's. Its effect on the slabs is untested.", "warnings": ["Spin–orbit coupling may close or invert HfGeTe₄'s gap, which these edges don't allow for, so they may be out by a few tenths of an eV.", "Only those faces of YInO₃ that have small cells were tried, so it may have one of lower energy.", "Nothing tests how far the two crystals would react in time, or whether this interface could be grown. Other faces, endings or oxygen contents can give very different values."], "substrate": {"formula": "HfGeTe4", "space_group": "Cmc2_1", "lattice_lengths_A": [3.98, 16.195, 11.036], "face": "(010)", "cells_in_the_ending": 1, "outer_planes_before_relaxing": "Te, Te at 1.3 Å, Te at 1.6 Å, Hf at 2.2 Å", "on_the_relaxed_bare_face": "each element's outermost atom lies at a depth of 0.0 Å for Te, 2.1 Å for Hf and 3.3 Å for Ge", "hse06_gap_eV": 0.65, "r2scan_rvv10_gap_without_spin_orbit_coupling_eV": 0.48, "spin_orbit_coupling_included": true, "bare_ionisation_energy_eV": 4.67, "bare_electron_affinity_eV": 4.01}, "film": {"formula": "YInO3", "space_group": "P6_3cm", "lattice_lengths_A": [6.275, 6.275, 12.263], "face": "(11-20)", "cells_in_the_ending": 1, "outer_planes_before_relaxing": "In₃O₅, O at 0.4 Å, Y₆O₆ at 1.2 Å, In₃O₅ at 2.2 Å", "on_the_relaxed_bare_face": "each element's outermost atom lies at a depth of 0.0 Å for O, 0.2 Å for In and 1.2 Å for Y", "note": "The lattice lengths are the unstrained crystal's, and the bare levels the strained film's.", "hse06_gap_eV": 3.57, "r2scan_rvv10_gap_without_spin_orbit_coupling_eV": 2.59, "spin_orbit_coupling_included": true, "bare_ionisation_energy_eV": 6.87, "bare_electron_affinity_eV": 3.29}, "fit": "1 cell of YInO₃(11-20) on 3 of HfGeTe₄(010), with [1-100] along [001], in 131.8 Å² and 288 atoms; the film is strained by +1.5% and −2.6% in the plane and +0.6% along its normal", "values": {"valence_offset_eV": -1.9, "conduction_offset_eV": 1.02, "work_of_separation_J_per_m2": 0.26, "shortest_distance_across_A": 3.09, "interface_dipole_eV": 0.3, "alignment": "straddling (type I), with the lower conduction edge in HfGeTe₄ and the higher valence edge in HfGeTe₄"}, "standard_errors": {}, "definitions": {"valence_offset_eV": "The film's valence edge less the substrate's.", "conduction_offset_eV": "The film's conduction edge less the substrate's.", "work_of_separation_J_per_m2": "The energy to part the interface into two relaxed slabs, with the film still strained.", "shortest_distance_across_A": "The shortest distance between an atom of the substrate and one of the film.", "interface_dipole_eV": "How far joining raises the film's levels against the substrate's, from where a common vacuum level puts them."}, "search": ["the learned potential PET-MAD, with D3's dispersion, relaxed 32 placings, and has a work of separation of 0.28 J/m² for this one", "HfGeTe₄ ends, before relaxing and in one cell of its face, in Te, Te at 1.3 Å, Te at 1.6 Å, Hf at 2.2 Å", "YInO₃ ends, before relaxing and in one cell of its face, in In₃O₅, O at 0.4 Å, Y₆O₆ at 1.2 Å, In₃O₅ at 2.2 Å"], "other_endings": [], "bonding": "shortest distance across 3.09 Å (In–Te, the film's atom first); contacts within 1.17 times their covalent radii and 0.7 Å of both atoms' shortest: In–Te 1.5 per nm² at 3.09–3.13 Å, Y–Te 1.5 per nm² at 3.38–3.58 Å", "structure": {"cell_A": [[0.0, 11.036, 0.0], [-11.941, 0.0, 0.0], [0.0, 0.0, 57.6]], "symbols": "Te Te Te Hf Te Ge Ge Te Hf Te Te Te Te Te Te Hf Te Ge Ge Te Hf Te Te Te Te Te Te Hf Te Ge Ge Te Hf Te Te Te Te Te Te Hf Te Ge Ge Te Hf Te Te Te Te Te Te Hf Te Ge Ge Te Hf Te Te Te Te Te Te Hf Te Ge Ge Te Hf Te Te Te Te Te Te Hf Te Ge Ge Te Hf Te Te Te Te Te Te Hf Te Ge Ge Te Hf Te Te Te Te Te Te Hf Te Ge Ge Te Hf Te Te Te O O O In In In O O O Y Y Y Y Y Y O O O O O O O O O In In In O O O O O O In In In O O O Y Y Y Y Y Y O O O O O O O O O In In In O O O O O O In In In O O O Y Y Y Y Y Y O O O O O O O O O In In In O O O O O O In In In O O O Y Y Y Y Y Y O O O O O O O O O In In In O O O O O O In In In O O O Y Y Y Y Y Y O O O O O O O O O In In In O O O O O O In In In O O O Y Y Y Y Y Y O O O O O O O O O In In In O O O", "substrate_atoms": 108, "positions_from_the_learned_potential_A": [[-3.98, 10.69, 6.97], [-3.98, 2.1, 8.22], [-5.98, 8.02, 8.56], [-5.97, 0.03, 9.1], [-5.97, 4.68, 10.22], [-3.98, 7.64, 10.32], [-5.97, 2.11, 11.0], [-3.98, 10.21, 11.11], [-7.96, 5.53, 12.23], [-7.96, 2.52, 12.75], [-5.97, 7.59, 13.06], [-5.97, 5.19, 14.39], [-5.97, 10.71, 15.01], [-5.97, 2.07, 16.34], [-3.98, 8.04, 16.65], [-3.98, 0.01, 17.17], [-7.96, 4.68, 18.32], [-5.97, 7.61, 18.4], [-3.98, 2.09, 19.1], [-5.97, 10.2, 19.17], [-5.97, 5.53, 20.32], [-5.97, 2.52, 20.85], [-7.96, 7.59, 21.15], [-3.98, 5.19, 22.49], [-3.98, 10.71, 23.11], [-3.98, 2.07, 24.44], [-5.97, 8.04, 24.75], [-5.97, 11.04, 25.26], [-6.0, 4.66, 26.36], [-3.98, 7.65, 26.49], [-5.98, 2.09, 27.18], [-3.98, 10.2, 27.28], [-7.95, 5.53, 28.39], [-7.97, 2.48, 28.95], [-5.96, 7.6, 29.33], [-5.98, 5.13, 30.52], [-11.94, 10.69, 6.97], [-11.94, 2.1, 8.22], [-2.0, 8.02, 8.56], [-1.99, 0.03, 9.1], [-1.99, 4.68, 10.22], [-0.0, 7.64, 10.32], [-1.99, 2.11, 11.0], [-0.0, 10.21, 11.11], [-3.98, 5.53, 12.23], [-3.98, 2.52, 12.75], [-1.99, 7.59, 13.06], [-1.99, 5.19, 14.39], [-1.99, 10.71, 15.01], [-1.99, 2.07, 16.34], [-0.0, 8.04, 16.65], [-0.0, 0.01, 17.17], [-3.98, 4.68, 18.32], [-1.99, 7.61, 18.4], [-0.0, 2.09, 19.1], [-1.99, 10.2, 19.17], [-1.99, 5.53, 20.32], [-1.99, 2.52, 20.85], [-3.98, 7.59, 21.15], [-0.0, 5.19, 22.49], [-0.0, 10.71, 23.11], [-0.0, 2.07, 24.44], [-1.99, 8.04, 24.75], [-1.99, 0.01, 25.26], [-2.01, 4.68, 26.33], [-11.94, 7.65, 26.48], [-2.01, 2.12, 27.16], [-0.0, 10.2, 27.28], [-4.05, 5.55, 28.33], [-4.0, 2.49, 28.95], [-1.95, 7.61, 29.24], [-2.02, 5.05, 30.26], [-7.96, 10.69, 6.97], [-7.96, 2.1, 8.22], [-9.96, 8.02, 8.56], [-9.95, 0.03, 9.1], [-9.95, 4.68, 10.22], [-7.96, 7.64, 10.32], [-9.95, 2.11, 11.0], [-7.96, 10.21, 11.11], [-11.94, 5.53, 12.23], [-11.94, 2.52, 12.75], [-9.95, 7.59, 13.06], [-9.95, 5.19, 14.39], [-9.95, 10.71, 15.01], [-9.95, 2.07, 16.34], [-7.96, 8.04, 16.65], [-7.96, 0.01, 17.17], [-11.94, 4.68, 18.32], [-9.95, 7.61, 18.4], [-7.96, 2.09, 19.1], [-9.95, 10.2, 19.17], [-9.95, 5.53, 20.32], [-9.95, 2.52, 20.85], [-11.94, 7.59, 21.15], [-7.96, 5.19, 22.49], [-7.96, 10.71, 23.11], [-7.96, 2.07, 24.44], [-9.95, 8.04, 24.75], [-9.95, 0.0, 25.26], [-9.92, 4.66, 26.35], [-7.96, 7.63, 26.5], [-9.94, 2.09, 27.17], [-7.96, 10.2, 27.28], [-11.9, 5.54, 28.29], [-0.01, 2.49, 28.91], [-9.93, 7.58, 29.31], [-9.99, 5.09, 30.43], [-9.66, 8.86, 50.63], [-5.77, 1.38, 50.5], [-5.76, 5.3, 50.5], [-7.66, 8.86, 50.38], [-7.77, 1.5, 50.37], [-7.76, 5.18, 50.37], [-9.77, 1.6, 50.47], [-9.77, 5.08, 50.47], [-5.66, 8.86, 50.36], [-5.11, 3.34, 49.32], [-10.9, 3.34, 49.41], [-4.58, 6.98, 49.37], [-10.43, 10.66, 49.37], [-4.58, 10.74, 49.37], [-10.42, 7.06, 49.36], [-1.22, 3.34, 49.4], [-7.45, 3.34, 49.33], [-2.26, 7.01, 49.43], [-8.04, 10.69, 49.33], [-2.26, 10.7, 49.42], [-8.04, 7.02, 49.33], [-11.65, 8.86, 48.62], [-3.85, 4.96, 48.48], [-3.85, 1.72, 48.49], [-1.75, 5.18, 48.52], [-1.75, 1.5, 48.52], [-1.81, 8.86, 48.53], [-11.61, 5.41, 48.35], [-11.61, 1.27, 48.35], [-3.92, 8.86, 48.23], [-9.84, 3.34, 47.49], [-5.67, 6.83, 47.41], [-5.67, 10.89, 47.41], [-7.77, 3.34, 47.25], [-7.71, 7.01, 47.26], [-7.71, 10.7, 47.26], [-9.79, 7.2, 47.23], [-9.79, 10.51, 47.23], [-5.72, 3.34, 47.13], [-4.95, 8.86, 46.28], [-11.01, 8.85, 46.29], [-4.5, 1.51, 46.29], [-10.59, 5.19, 46.29], [-4.51, 5.18, 46.28], [-10.59, 1.48, 46.29], [-1.42, 8.85, 46.33], [-7.33, 8.86, 46.28], [-2.06, 1.5, 46.32], [-8.11, 5.18, 46.28], [-2.06, 5.18, 46.32], [-8.11, 1.49, 46.28], [-11.66, 3.33, 45.43], [-3.83, 10.56, 45.33], [-3.83, 7.18, 45.33], [-1.77, 10.69, 45.24], [-1.76, 7.01, 45.24], [-1.77, 3.34, 45.24], [-11.67, 10.84, 45.15], [-11.66, 6.85, 45.15], [-3.83, 3.35, 45.07], [-9.8, 8.87, 44.36], [-5.69, 1.33, 44.28], [-5.69, 5.33, 44.28], [-7.74, 8.86, 44.19], [-7.74, 1.5, 44.19], [-7.74, 5.18, 44.19], [-9.8, 1.66, 44.1], [-9.8, 5.04, 44.1], [-5.69, 8.85, 44.0], [-4.99, 3.34, 43.14], [-10.96, 3.34, 43.14], [-4.56, 7.03, 43.14], [-10.53, 10.7, 43.14], [-4.57, 10.7, 43.13], [-10.53, 7.02, 43.14], [-1.4, 3.33, 43.13], [-7.37, 3.33, 43.15], [-2.09, 7.02, 43.13], [-8.06, 10.7, 43.14], [-2.09, 10.7, 43.13], [-8.06, 7.02, 43.15], [-11.66, 8.85, 42.27], [-3.83, 5.04, 42.17], [-3.83, 1.66, 42.17], [-1.77, 5.18, 42.09], [-1.76, 1.5, 42.08], [-1.77, 8.86, 42.08], [-11.67, 5.33, 42.0], [-11.66, 1.33, 41.99], [-3.83, 8.87, 41.91], [-9.8, 3.35, 41.2], [-5.69, 6.85, 41.12], [-5.69, 10.84, 41.12], [-7.74, 3.34, 41.03], [-7.74, 7.01, 41.04], [-7.74, 10.69, 41.03], [-9.8, 7.18, 40.94], [-9.8, 10.56, 40.94], [-5.69, 3.33, 40.85], [-4.99, 8.86, 39.98], [-10.96, 8.86, 39.98], [-4.56, 1.51, 39.98], [-10.53, 5.19, 39.98], [-4.57, 5.19, 39.98], [-10.53, 1.51, 39.98], [-1.4, 8.85, 39.97], [-7.37, 8.85, 39.99], [-2.09, 1.5, 39.97], [-8.06, 5.18, 39.99], [-2.09, 5.18, 39.97], [-8.06, 1.5, 39.99], [-11.66, 3.33, 39.11], [-3.83, 10.56, 39.02], [-3.83, 7.18, 39.01], [-1.77, 10.69, 38.93], [-1.76, 7.01, 38.92], [-1.77, 3.34, 38.93], [-11.67, 10.84, 38.84], [-11.66, 6.85, 38.84], [-3.83, 3.35, 38.76], [-9.8, 8.87, 38.04], [-5.69, 1.33, 37.97], [-5.69, 5.33, 37.96], [-7.74, 8.86, 37.88], [-7.74, 1.5, 37.88], [-7.74, 5.18, 37.87], [-9.79, 1.63, 37.8], [-9.79, 5.04, 37.81], [-5.69, 8.86, 37.71], [-5.03, 3.34, 36.83], [-10.92, 3.34, 36.85], [-4.62, 7.01, 36.83], [-10.48, 10.69, 36.83], [-4.62, 10.7, 36.83], [-10.48, 7.03, 36.84], [-1.36, 3.33, 36.83], [-7.39, 3.33, 36.8], [-2.14, 7.02, 36.83], [-8.02, 10.7, 36.79], [-2.13, 10.69, 36.83], [-8.03, 7.02, 36.81], [-11.69, 8.85, 35.98], [-3.82, 5.0, 35.89], [-3.81, 1.68, 35.88], [-1.74, 5.18, 35.87], [-1.74, 1.48, 35.86], [-1.81, 8.85, 35.85], [-11.63, 5.36, 35.74], [-11.63, 1.31, 35.71], [-3.88, 8.86, 35.62], [-9.87, 3.33, 34.91], [-5.65, 6.78, 34.79], [-5.64, 10.93, 34.76], [-7.78, 3.33, 34.6], [-7.72, 7.02, 34.6], [-7.72, 10.69, 34.58], [-9.81, 7.24, 34.65], [-9.82, 10.47, 34.63], [-5.68, 3.33, 34.5], [-4.93, 8.85, 33.69], [-11.08, 8.85, 33.78], [-4.45, 1.53, 33.75], [-10.53, 5.22, 33.78], [-4.46, 5.15, 33.76], [-10.54, 1.46, 33.76], [-1.49, 8.85, 33.76], [-7.2, 8.85, 33.71], [-2.05, 1.48, 33.78], [-8.22, 5.18, 33.71], [-2.06, 5.17, 33.8], [-8.23, 1.49, 33.68], [-11.6, 3.32, 32.77], [-3.8, 10.6, 32.63], [-3.82, 7.12, 32.7], [-1.79, 10.68, 32.7], [-1.79, 7.0, 32.71], [-1.67, 3.33, 32.78], [-11.73, 10.81, 32.61], [-11.71, 6.9, 32.68], [-3.7, 3.32, 32.5]], "relaxed_positions_A": [[-3.98, 10.69, 6.97], [-3.98, 2.1, 8.22], [-5.98, 8.02, 8.56], [-5.97, 0.03, 9.1], [-5.97, 4.68, 10.22], [-3.98, 7.64, 10.32], [-5.97, 2.11, 11.0], [-3.98, 10.21, 11.11], [-7.96, 5.53, 12.23], [-7.96, 2.52, 12.75], [-5.97, 7.59, 13.06], [-5.97, 5.19, 14.39], [-5.97, 10.71, 15.01], [-5.97, 2.07, 16.34], [-3.98, 8.04, 16.65], [-3.98, 0.01, 17.17], [-7.96, 4.68, 18.32], [-5.97, 7.61, 18.4], [-3.98, 2.09, 19.1], [-5.97, 10.2, 19.17], [-5.97, 5.53, 20.32], [-5.97, 2.52, 20.85], [-7.96, 7.59, 21.15], [-3.98, 5.19, 22.49], [-3.98, 10.71, 23.11], [-3.98, 2.07, 24.44], [-5.97, 8.04, 24.75], [-5.97, 11.04, 25.27], [-6.01, 4.66, 26.38], [-3.99, 7.64, 26.48], [-5.99, 2.08, 27.2], [-3.98, 10.21, 27.27], [-7.96, 5.53, 28.41], [-7.96, 2.5, 28.96], [-5.97, 7.59, 29.31], [-5.96, 5.14, 30.54], [-11.94, 10.69, 6.97], [-11.94, 2.1, 8.22], [-2.0, 8.02, 8.56], [-1.99, 0.03, 9.1], [-1.99, 4.68, 10.22], [-0.0, 7.64, 10.32], [-1.99, 2.11, 11.0], [-0.0, 10.21, 11.11], [-3.98, 5.53, 12.23], [-3.98, 2.52, 12.75], [-1.99, 7.59, 13.06], [-1.99, 5.19, 14.39], [-1.99, 10.71, 15.01], [-1.99, 2.07, 16.34], [0.0, 8.04, 16.65], [0.0, 0.01, 17.17], [-3.98, 4.68, 18.32], [-1.99, 7.61, 18.4], [0.0, 2.09, 19.1], [-1.99, 10.2, 19.17], [-1.99, 5.53, 20.32], [-1.99, 2.52, 20.85], [-3.98, 7.59, 21.15], [0.0, 5.19, 22.49], [0.0, 10.71, 23.11], [0.0, 2.07, 24.44], [-1.99, 8.04, 24.75], [-1.99, 0.02, 25.27], [-2.01, 4.68, 26.37], [-11.93, 7.64, 26.48], [-2.01, 2.1, 27.18], [-0.0, 10.2, 27.27], [-4.04, 5.55, 28.34], [-4.0, 2.49, 28.95], [-1.96, 7.63, 29.23], [-2.03, 5.09, 30.3], [-7.96, 10.69, 6.97], [-7.96, 2.1, 8.22], [-9.96, 8.02, 8.56], [-9.95, 0.03, 9.1], [-9.95, 4.68, 10.22], [-7.96, 7.64, 10.32], [-9.95, 2.11, 11.0], [-7.96, 10.21, 11.11], [-11.94, 5.53, 12.23], [-11.94, 2.52, 12.75], [-9.95, 7.59, 13.06], [-9.95, 5.19, 14.39], [-9.95, 10.71, 15.01], [-9.95, 2.07, 16.34], [-7.96, 8.04, 16.65], [-7.96, 0.01, 17.17], [-11.94, 4.68, 18.32], [-9.95, 7.61, 18.4], [-7.96, 2.09, 19.1], [-9.95, 10.2, 19.17], [-9.95, 5.53, 20.32], [-9.95, 2.52, 20.85], [-11.94, 7.59, 21.15], [-7.96, 5.19, 22.49], [-7.96, 10.71, 23.11], [-7.96, 2.07, 24.44], [-9.95, 8.04, 24.75], [-9.95, 0.01, 25.27], [-9.92, 4.66, 26.37], [-7.96, 7.62, 26.5], [-9.94, 2.08, 27.2], [-7.96, 10.2, 27.27], [-11.91, 5.54, 28.31], [-0.01, 2.49, 28.93], [-9.94, 7.58, 29.29], [-10.0, 5.11, 30.46], [-9.66, 8.86, 50.64], [-5.76, 1.38, 50.51], [-5.76, 5.3, 50.51], [-7.65, 8.86, 50.39], [-7.76, 1.5, 50.38], [-7.76, 5.18, 50.38], [-9.77, 1.6, 50.48], [-9.77, 5.08, 50.48], [-5.66, 8.86, 50.38], [-5.1, 3.34, 49.34], [-10.9, 3.34, 49.42], [-4.57, 6.98, 49.38], [-10.42, 10.65, 49.38], [-4.57, 10.74, 49.38], [-10.42, 7.05, 49.38], [-1.22, 3.34, 49.41], [-7.45, 3.34, 49.34], [-2.26, 7.01, 49.44], [-8.03, 10.69, 49.35], [-2.25, 10.7, 49.44], [-8.03, 7.02, 49.34], [-11.65, 8.85, 48.64], [-3.85, 4.96, 48.49], [-3.85, 1.72, 48.5], [-1.75, 5.18, 48.54], [-1.75, 1.5, 48.54], [-1.81, 8.86, 48.54], [-11.6, 5.41, 48.36], [-11.6, 1.26, 48.36], [-3.92, 8.86, 48.24], [-9.84, 3.33, 47.5], [-5.66, 6.83, 47.42], [-5.66, 10.89, 47.42], [-7.77, 3.34, 47.26], [-7.71, 7.01, 47.27], [-7.71, 10.7, 47.27], [-9.78, 7.19, 47.24], [-9.78, 10.51, 47.24], [-5.71, 3.34, 47.14], [-4.94, 8.86, 46.29], [-11.01, 8.85, 46.3], [-4.5, 1.51, 46.3], [-10.59, 5.18, 46.3], [-4.5, 5.18, 46.29], [-10.59, 1.48, 46.3], [-1.42, 8.85, 46.34], [-7.33, 8.86, 46.29], [-2.05, 1.5, 46.33], [-8.1, 5.18, 46.29], [-2.05, 5.18, 46.33], [-8.1, 1.49, 46.29], [-11.66, 3.33, 45.44], [-3.82, 10.55, 45.34], [-3.82, 7.18, 45.34], [-1.76, 10.69, 45.25], [-1.76, 7.01, 45.25], [-1.76, 3.34, 45.25], [-11.66, 10.84, 45.16], [-11.66, 6.85, 45.16], [-3.82, 3.35, 45.08], [-9.79, 8.87, 44.37], [-5.69, 1.33, 44.29], [-5.69, 5.32, 44.29], [-7.73, 8.86, 44.2], [-7.73, 1.49, 44.2], [-7.73, 5.17, 44.2], [-9.79, 1.66, 44.11], [-9.79, 5.04, 44.11], [-5.69, 8.85, 44.01], [-4.98, 3.34, 43.15], [-10.95, 3.34, 43.15], [-4.56, 7.02, 43.15], [-10.53, 10.7, 43.15], [-4.56, 10.7, 43.15], [-10.53, 7.02, 43.15], [-1.39, 3.33, 43.14], [-7.36, 3.33, 43.16], [-2.09, 7.02, 43.14], [-8.06, 10.7, 43.16], [-2.09, 10.7, 43.14], [-8.06, 7.02, 43.16], [-11.66, 8.85, 42.28], [-3.82, 5.04, 42.19], [-3.82, 1.66, 42.18], [-1.76, 5.17, 42.1], [-1.76, 1.49, 42.09], [-1.76, 8.86, 42.1], [-11.66, 5.33, 42.01], [-11.66, 1.33, 42.0], [-3.82, 8.87, 41.93], [-9.79, 3.35, 41.21], [-5.69, 6.84, 41.13], [-5.69, 10.84, 41.13], [-7.73, 3.34, 41.04], [-7.73, 7.01, 41.05], [-7.73, 10.69, 41.04], [-9.79, 7.18, 40.95], [-9.79, 10.55, 40.95], [-5.69, 3.33, 40.86], [-4.98, 8.86, 39.99], [-10.95, 8.85, 39.99], [-4.56, 1.51, 39.99], [-10.53, 5.18, 39.99], [-4.56, 5.18, 39.99], [-10.53, 1.5, 39.99], [-1.39, 8.84, 39.98], [-7.36, 8.84, 40.0], [-2.09, 1.5, 39.98], [-8.06, 5.18, 40.0], [-2.09, 5.18, 39.98], [-8.06, 1.5, 40.0], [-11.66, 3.33, 39.12], [-3.82, 10.55, 39.03], [-3.82, 7.18, 39.03], [-1.76, 10.69, 38.94], [-1.76, 7.01, 38.93], [-1.76, 3.34, 38.94], [-11.66, 10.84, 38.85], [-11.66, 6.85, 38.85], [-3.82, 3.35, 38.77], [-9.79, 8.87, 38.05], [-5.69, 1.33, 37.98], [-5.69, 5.32, 37.97], [-7.73, 8.86, 37.89], [-7.73, 1.49, 37.89], [-7.73, 5.17, 37.88], [-9.79, 1.63, 37.82], [-9.79, 5.03, 37.82], [-5.68, 8.86, 37.72], [-5.03, 3.33, 36.84], [-10.91, 3.33, 36.86], [-4.63, 7.01, 36.84], [-10.48, 10.69, 36.84], [-4.62, 10.7, 36.84], [-10.48, 7.03, 36.85], [-1.35, 3.33, 36.84], [-7.38, 3.33, 36.8], [-2.13, 7.02, 36.84], [-8.02, 10.7, 36.8], [-2.13, 10.69, 36.84], [-8.02, 7.02, 36.82], [-11.69, 8.85, 35.99], [-3.82, 5.0, 35.92], [-3.81, 1.67, 35.89], [-1.74, 5.18, 35.89], [-1.73, 1.48, 35.87], [-1.81, 8.86, 35.86], [-11.63, 5.36, 35.75], [-11.63, 1.3, 35.72], [-3.88, 8.85, 35.63], [-9.87, 3.33, 34.92], [-5.64, 6.78, 34.8], [-5.64, 10.93, 34.78], [-7.77, 3.33, 34.6], [-7.72, 7.02, 34.61], [-7.72, 10.69, 34.59], [-9.81, 7.24, 34.67], [-9.82, 10.47, 34.65], [-5.67, 3.33, 34.5], [-4.93, 8.85, 33.71], [-11.07, 8.85, 33.8], [-4.46, 1.53, 33.76], [-10.54, 5.22, 33.8], [-4.46, 5.14, 33.79], [-10.54, 1.45, 33.76], [-1.49, 8.87, 33.78], [-7.19, 8.85, 33.71], [-2.05, 1.48, 33.78], [-8.23, 5.18, 33.71], [-2.05, 5.16, 33.82], [-8.23, 1.49, 33.68], [-11.6, 3.33, 32.79], [-3.8, 10.59, 32.66], [-3.82, 7.12, 32.72], [-1.79, 10.69, 32.7], [-1.79, 7.01, 32.76], [-1.67, 3.32, 32.8], [-11.72, 10.81, 32.62], [-11.71, 6.9, 32.7], [-3.7, 3.33, 32.51]], "largest_force_eV_per_A": 0.042}, "run_times": ["structure search with the learned potential PET-MAD and D3 (288 atoms): 1,413 s on 16 vCPUs (AMD EPYC).", "r²SCAN+rVV10 potentials and edges of a bulk crystal in our DFT code, 2 runs (12 to 30 atoms): 13 to 14 s each on 16 vCPUs (Intel Xeon).", "HSE06 band edges of a bulk crystal in our DFT code (12 atoms): 47 s on 16 vCPUs (Intel Xeon).", "HSE06 band edges of a bulk crystal in our DFT code (30 atoms): 16 s on 60 vCPUs (AMD EPYC).", "r²SCAN+rVV10 relaxation of a slab in our DFT code, 3 runs (108 to 288 atoms): 207 to 1,223 s each on 16 vCPUs (AMD EPYC, Intel Xeon).", "r²SCAN+rVV10 single point of a slab in our DFT code, 3 runs (108 to 288 atoms): 117 to 707 s each on 16 vCPUs (Intel Xeon)."]}